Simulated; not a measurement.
{"formula": "Ra2NpO4", "space_group": "I4/mmm", "property": "a calculation that gave no result", "of": {"calculation": "relaxation and ground state"}, "method": {"name": "r²SCAN", "program": "dft"}, "structure": {"cell": {"a": 4.46, "c": 13.811}, "sites": [["Ra", "4e", 0, 0, 0.3523], ["Np", "2a", 0, 0, 0], ["O", "4c", 0, 0.5, 0], ["O", "4e", 0, 0, 0.1668]], "relaxed_in": null, "starting_structure": "a guess, made by putting other elements into another crystal's structure, with its cell estimated from like compounds, by learned potentials and a fit to DFT's volumes"}, "notes_on_the_results": {"notes": ["The electrons settled in another state when the bands were calculated."]}, "run_times": {"relaxation_and_ground_state": ["r²SCAN single point, 15 runs: from 8 s (7 atoms, 147 k-points, light settings) to 88 s (14 atoms, 64 k-points, spin-polarised, light settings) on 4 vCPUs (Intel Xeon), summing to 8.8 min.", "r²SCAN single point, 4 runs (14 atoms, spin-polarised): from 22 s (128 k-points, light settings) to 95 s (144 k-points) on 16 vCPUs (Intel Xeon), summing to 3.5 min.", "r²SCAN relaxation, 6 runs (spin-polarised): from 62 s (7 atoms, 288 k-points, 8 steps) to 4.5 min (14 atoms, 144 k-points, 7 steps) on 16 vCPUs (Intel Xeon), summing to 14 min.", "r²SCAN single point with band energies, 5 runs (14 atoms, 144 k-points, bands at 100 k-points, spin-polarised): 62 s to 3.4 min each on 16 vCPUs (Intel Xeon), summing to 9.1 min.", "Together these used 7.8 vCPU-hours."]}}